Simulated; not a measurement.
{"property": "local vibrational modes of a defect", "host": "SiGe, ordered as zinc blende (the real alloy is random)", "formula": "SiGe", "defect": "P on a site of Ge paired with a vacancy of Si", "symbol": "P_Ge–v_Si", "charge": "0", "method": "Plane-wave PAW DFT in VASP 6.6.1, in the meta-GGA r²SCAN, was to relax the defect in a supercell, of 64 sites with a 2×2×2 k-mesh, and find its modes by finite displacements. The form and spin that it starts from were the lowest at this charge in HSE06, in a search of many sites, shapes and spins in our DFT code, on an earlier build, in which this charge is stable for some Fermi levels. That leaves out states whose carrier spreads into the host's bands. Such a search misses a lower form in about 4% of cases.", "no_result_in_r²SCAN_in_that_cell": "Its highest filled level and its lowest empty one nearly coincide. So it has no wavenumbers here, which doesn't show that the real defect lacks local modes.", "run_times": ["r²SCAN relaxation, force constants and local modes, in VASP, with no result: 9,395 s on 32 vCPUs (AMD EPYC)."]}